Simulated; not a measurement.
{"series": "Pairs of C on a site of N with a defect on a site of N in zinc-blende BN, at the charge 0", "what_changes": "the partner", "about": "These values are gathered from the members' own records, and the series may have further members that aren't given here. A pair of members is compared in the methods that have both. The methods disagree on it if two put it in opposite orders, each by more than any stated margin, and it's otherwise too close to tell if one is within that margin. Signs are counted likewise. A percentage is null where the mean size is within the margin. Agreement between methods doesn't show that they're right.", "quantities": [{"quantity": "the relaxation volume, in Å³", "methods_and_checks": ["Plane-wave PAW DFT, from supercells' stresses, with each method on its own lattice. Against measurements, and as a share of their mean size, HSE06 missed the volumes of 12 dopants in Si, Ge, GaAs and diamond by 20% on average, the pressure shifts of 16 levels in Si, Ge, GaAs and InP by 19%, and the traceless dipoles of 6 defects in Si and diamond by 26%, with every clear sign right. Most of those levels' shifts are largely the band's own. No other host was checked, and so no oxide or nitride."], "members": [{"member": "C on a site of N", "HSE06": 3.5, "DD-r²SCAN": 3.6, "r²SCAN": 3.6}, {"member": "O on a site of N", "HSE06": 2.2, "DD-r²SCAN": 2.2, "r²SCAN": 2.3}, {"member": "S on a site of N", "HSE06": 10.8, "DD-r²SCAN": 10.9, "r²SCAN": 11.1}, {"member": "a vacancy of N", "HSE06": 0.8, "DD-r²SCAN": 0.9, "r²SCAN": 0.9}], "agreement": {"margin": 0.7, "all methods": {"on_each_member's_sign": {"agree": 4, "disagree": 0}, "on_each_pair's_order": {"agree": 6, "disagree": 0}}, "DD-r²SCAN against HSE06": {"on_each_member's_sign": {"agree": 4, "disagree": 0}, "on_each_pair's_order": {"agree": 6, "disagree": 0}, "mean_difference": 0.075, "mean_absolute_difference_as_percent_of_the_mean_size": 1.7, "mean_absolute_difference_in_changes_between_members_as_percent_of_their_mean_size": 1.0}, "r²SCAN against HSE06": {"on_each_member's_sign": {"agree": 4, "disagree": 0}, "on_each_pair's_order": {"agree": 6, "disagree": 0}, "mean_difference": 0.15, "mean_absolute_difference_as_percent_of_the_mean_size": 3.5, "mean_absolute_difference_in_changes_between_members_as_percent_of_their_mean_size": 1.9}}}]}